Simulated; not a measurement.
{"formula": "La4Si7", "space_group": "C2/m", "property": "relaxed structure and formation energy", "method": {"name": "r²SCAN", "program": "dft", "known_error": "On alloys and other crystals with few anions or none in our tests, it missed measured formation enthalpies by 0.05 eV per atom and volumes by 1.5% on average. Its competing phases and elements may have used any of our builds. Put on one zero, their energies agreed within 0.13 meV per atom in nine of ten, but about one magnetic run in fifty ended in another state."}, "notes": ["A learned potential took the relaxation's first steps, and DFT finished it. No distortion of lower symmetry was looked for, except any that an order of spins or orbitals brings, so the crystal may be unstable against one.", "The hull is built from a list of measured and predicted phases of these elements, in the same method. Most of those were relaxed by a learned potential and then loosely by DFT, which in a few left the potential's cell as it was.", "The states at the Fermi level are averaged over about 0.1 eV.", "A label such as La1 counts that element's sites, in the structure's order.", "The formation energy is relative to double hcp La and diamond Si."], "values": {"formation_energy_eV_per_atom": -0.722, "energy_above_hull_meV_per_atom": 21, "cohesive_energy_eV_per_atom": 5.12, "band_gap_eV": 0.0, "states_at_fermi_level_per_eV_per_atom": 0.46, "unenhanced_sommerfeld_coefficient_mJ_per_K2_per_mol_of_atoms": 1.09, "density_g_per_cm3": 4.87, "volume_Å3_per_atom": 23.32, "magnetic_order": "none", "dimensions_of_bonding": 3, "is_polar": false, "nearest_neighbours_Å": {"Si–Si": 2.36, "La–Si": 3.11}, "neighbours": {"La1 and La2": "12 Si at 3.11 to 3.29 Å and 6 La at 4.00 to 4.22 Å", "La3": "9 Si at 3.14 to 3.35 Å and 4 La at 4.00 to 4.15 Å", "Si1, Si4 and Si5": "3 Si at 2.36 to 2.45 Å and 6 La at 3.11 to 3.29 Å", "Si2 and Si3": "2 Si at 2.36 to 2.44 Å (115 to 117° apart) and 6 La at 3.18 to 3.35 Å"}, "lowest_mixture_of_other_formulas": [{"formula": "La6Si11", "space_group": "P2_1/c", "share_of_atoms": 0.515, "formation_energy_eV_per_atom": -0.733, "structure_is_by_analogy": true}, {"formula": "La3Si5", "space_group": "P-62c", "share_of_atoms": 0.485, "formation_energy_eV_per_atom": -0.753, "structure_is_by_analogy": true}], "energy_above_that_mixture_meV_per_atom": 21}, "structure": {"cell": {"a": 8.727, "b": 8.434, "c": 13.946, "beta": 91.57}, "sites": [["La", "4i", 0.1298, 0, 0.1252], ["La", "4i", 0.3706, 0, 0.8751], ["La", "8j", 0.139, 0.2461, 0.3702], ["Si", "4i", 0.113, 0, 0.7114], ["Si", "4i", 0.1241, 0, 0.5424], ["Si", "4i", 0.3877, 0, 0.2991], ["Si", "8j", 0.118, 0.2555, 0.7912], ["Si", "8j", 0.1232, 0.2488, 0.9603]], "relaxed_in": "r²SCAN", "before_relaxation": {"source": "a guess, made by putting other elements into another crystal's structure, and relaxing or resizing it with learned potentials", "space_group": "C2/m", "cell": {"a": 8.611, "b": 8.372, "c": 14.131, "beta": 91.23}, "sites": [["La", "4i", 0.1306, 0, 0.1242], ["La", "4i", 0.3693, 0, 0.8758], ["La", "8j", 0.1387, 0.2484, 0.3718], ["Si", "4i", 0.1114, 0, 0.7096], ["Si", "4i", 0.1224, 0, 0.5419], ["Si", "4i", 0.3876, 0, 0.2981], ["Si", "8j", 0.1169, 0.2555, 0.7917], ["Si", "8j", 0.1233, 0.2488, 0.9595]]}}, "notes_on_the_results": {"notes": ["Another structure of this formula, one built by analogy with a form of La₄Ge₇, in space group C222_1, lies 19 meV per atom below the crystal. That structure has a formation energy of −0.741 eV per atom and 23.2 Å³ per atom, and is listed with 22 atoms in its primitive cell. On its own mesh of k-points, that structure's gap is zero in r²SCAN.", "The relaxed crystal is itself among the listed phases, one built by analogy with a form of Tb₄Si₇.", "No lower state came from starting with parallel or opposed spins."]}, "run_times": {"relaxation_and_ground_state": ["The learned potential PET-MAD, first guess at the structure, which DFT may not use (22 atoms): 12 s on 4 vCPUs (Intel Xeon).", "r²SCAN single point (22 atoms, 18 k-points, spin-polarised): 24 s on 4 vCPUs (AMD EPYC).", "r²SCAN single point, 14 runs: from 10 s (22 atoms, 72 k-points, light settings) to 39 s (22 atoms, 72 k-points, spin-polarised, light settings) on 16 vCPUs (AMD EPYC), summing to 4.4 min.", "r²SCAN relaxation, 2 runs (22 atoms, 5 steps): 33 s (72 k-points) and 34 s (180 k-points) on 16 vCPUs (AMD EPYC).", "r²SCAN single point with band energies (22 atoms, 100 k-points, bands at 141 k-points): 33 s on 16 vCPUs (AMD EPYC).", "Together these used 99 vCPU-minutes."]}}